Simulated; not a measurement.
{"material": "Pnma Sr₂Si(100) on Fm-3m Mg₂Ge(110)", "family": "junctions of semiconductors and insulators", "design": {"substrate": "Mg2Ge", "film": "Sr2Si", "fit": 1}, "method": "One abrupt interface between two stoichiometric slabs in vacuum, at 0 K, with the film strained to the substrate. Indices are on the axes of each space group's standard setting. Each crystal was relaxed beforehand in r²SCAN+rVV10 in VASP. The learned potential PET-MAD ranked its faces and endings, and with D3 chose the arrangement, and but for magnetic metals and some other magnets set the film's thinning and inner displacements and each slab's far face, which DFT holds as they are. r²SCAN+rVV10 in our DFT code (PAW, 480 eV, dipole correction) relaxed up to 6 Å on each side of the interface, and the same atoms of each slab alone, for up to three pairs of endings. The values are those of the pair with the highest work of separation less the cost of its two cuts, which is the potential's less what the bare slabs gain in DFT. Band edges are those of the unstrained bulk crystals in HSE06, plus any spin–orbit shift from r²SCAN in VASP, lined up by the atoms' potentials in each slab's middle, and followed to the interface along any field there.", "check_against_measurements": {"summary": "The valence offsets were compared with published measurements on 103 pairs, whatever face was measured, and the conduction offsets on 40, many of them derived from measured gaps. They were 0.91 and 0.93 eV off (root mean square). Half of the valence offsets were within 0.38 eV, but 19 missed by over 1 eV, and the worst by 3.9 eV. Sorted afterwards, those with a face that is said to be made neutral by a partly filled plane, or with a warning of a field, did no better than predicting no change, and those with a gap of over 6 eV were about 1.2 eV off. The work and the dipole are unchecked. About a fifth of the library was added after this comparison: most of its magnets, ordered alloys and semimetals, every crystal of over 24 atoms, and those with Pr, Nd or a noble gas.", "properties": {"valence offset": {"bar": "missed, with a mean error in a change of 0.92 eV, against a bar of 0.35 and 1.76 for predicting no change", "least_change_taken_as_resolved": "0.95 eV"}, "conduction offset": {"bar": "missed, with a mean error in a change of 0.70 eV, against a bar of 0.35 and 1.42 for predicting no change", "least_change_taken_as_resolved": "0.95 eV"}}}, "known_limit": "Our DFT code often warns that a k-mesh, which is shifted off Γ, lacks the crystal's symmetry. For 107 bulk crystals with that warning, the HSE06 gaps were within 0.1 eV of VASP's. Its effect on the slabs is untested.", "warnings": ["Nothing tests how far the two crystals would react in time, or whether this interface could be grown. Other faces, endings or oxygen contents can give very different values."], "caution": "Some of these results are doubtful; see the notes after them.", "substrate": {"formula": "Mg2Ge", "space_group": "Fm-3m", "lattice_lengths_A": [6.343, 6.343, 6.343], "face": "(110)", "cells_in_the_ending": 1, "outer_planes_before_relaxing": "Mg₂Ge, Mg₂Ge at 2.2 Å", "on_the_relaxed_bare_face": "each element's outermost atom lies at a depth of 0.0 Å for Ge and 0.1 Å for Mg", "hse06_gap_eV": 0.42, "r2scan_rvv10_gap_without_spin_orbit_coupling_eV": 0.39, "spin_orbit_coupling_included": true, "bare_ionisation_energy_eV": 4.11, "bare_electron_affinity_eV": 3.69}, "film": {"formula": "Sr2Si", "space_group": "Pnma", "lattice_lengths_A": [8.091, 5.12, 9.56], "face": "(100)", "cells_in_the_ending": 1, "outer_planes_before_relaxing": "Sr, Sr at 1.1 Å, Si₂ at 1.9 Å, Sr at 2.7 Å", "on_the_relaxed_bare_face": "each element's outermost atom lies at a depth of 0.0 Å for Sr and 1.3 Å for Si", "note": "The lattice lengths are the unstrained crystal's, and the bare levels the strained film's.", "hse06_gap_eV": 0.79, "r2scan_rvv10_gap_without_spin_orbit_coupling_eV": 0.59, "spin_orbit_coupling_included": true, "bare_ionisation_energy_eV": 2.3, "bare_electron_affinity_eV": 1.5}, "fit": "3 cells of Sr₂Si(100) on 5 of Mg₂Ge(110), with [011] along [1-11], in 142.2 Å² and 258 atoms; the film is strained by +1.3% and −4.4% in the plane and +1.2% along its normal", "values": {"valence_offset_eV": -0.22, "conduction_offset_eV": 0.15, "work_of_separation_J_per_m2": 1.06, "shortest_distance_across_A": 2.51, "interface_dipole_eV": -2.04, "alignment": "between types I and II, as the two conduction edges are nearly level"}, "standard_errors": {}, "definitions": {"valence_offset_eV": "The film's valence edge less the substrate's.", "conduction_offset_eV": "The film's conduction edge less the substrate's.", "work_of_separation_J_per_m2": "The energy to part the interface into two relaxed slabs, with the film still strained.", "shortest_distance_across_A": "The shortest distance between an atom of the substrate and one of the film.", "interface_dipole_eV": "How far joining raises the film's levels against the substrate's, from where a common vacuum level puts them."}, "search": ["the learned potential PET-MAD, with D3's dispersion, relaxed 32 placings, and has a work of separation of 1.16 J/m² for this one", "Mg₂Ge ends, before relaxing and in one cell of its face, in Mg₂Ge, Mg₂Ge at 2.2 Å", "Sr₂Si ends, before relaxing and in one cell of its face, in Sr, Sr at 1.1 Å, Si₂ at 1.9 Å, Sr at 2.7 Å"], "other_endings": [], "bonding": "shortest distance across 2.51 Å (Si–Mg, the film's atom first); contacts within 1.17 times their covalent radii and 0.7 Å of both atoms' shortest: Si–Mg 4.9 per nm² at 2.51–2.86 Å, Sr–Ge 8.4 per nm² at 2.88–3.50 Å, Sr–Mg 12.0 per nm² at 3.22–3.79 Å", "structure": {"cell_A": [[-8.97, 6.342, 0.0], [-4.485, -12.685, 0.0], [0.0, 0.0, 60.48]], "symbols": "Mg Mg Ge Mg Mg Ge Mg Mg Ge Mg Mg Ge Mg Mg Ge Mg Mg Ge Mg Mg Ge Mg Mg Ge Mg Mg Ge Mg Mg Ge Mg Mg Ge Mg Mg Ge Mg Mg Ge Mg Mg Ge Mg Mg Ge Mg Mg Ge Mg Mg Ge Mg Mg Ge Mg Mg Ge Mg Mg Ge Mg Mg Ge Mg Mg Ge Mg Mg Ge Mg Mg Ge Mg Mg Ge Mg Mg Ge Mg Mg Ge Mg Mg Ge Mg Mg Ge Mg Mg Ge Mg Mg Ge Mg Mg Ge Mg Mg Ge Mg Mg Ge Mg Mg Ge Mg Mg Ge Mg Mg Ge Mg Mg Ge Mg Mg Ge Mg Mg Ge Mg Mg Ge Mg Mg Ge Mg Mg Ge Mg Mg Ge Mg Mg Ge Mg Mg Ge Mg Mg Ge Mg Mg Ge Mg Mg Ge Mg Mg Ge Sr Sr Si Si Sr Sr Sr Sr Si Si Sr Sr Sr Sr Si Si Sr Sr Sr Sr Si Si Sr Sr Sr Sr Si Si Sr Sr Sr Sr Si Si Sr Sr Sr Sr Si Si Sr Sr Sr Sr Si Si Sr Sr Sr Sr Si Si Sr Sr Sr Sr Si Si Sr Sr Sr Sr Si Si Sr Sr Sr Sr Si Si Sr Sr Sr Sr Si Si Sr Sr Sr Sr Si Si Sr Sr Sr Sr Si Si Sr Sr Sr Sr Si Si Sr Sr Sr Sr Si Si Sr Sr Sr Sr Si Si Sr Sr", "substrate_atoms": 150, "positions_from_the_learned_potential_A": [[-8.97, -1.71, 7.55], [-8.97, -4.63, 7.55], [-6.73, -3.17, 7.46], [-6.73, -4.73, 9.7], [-6.73, -1.61, 9.7], [-8.97, -6.34, 9.67], [-8.97, -1.59, 11.97], [-8.97, -4.76, 11.97], [-6.73, -3.17, 11.97], [-6.73, -4.76, 14.21], [-6.73, -1.59, 14.21], [-8.97, -6.34, 14.21], [-8.97, -1.59, 16.45], [-8.97, -4.76, 16.45], [-6.73, -3.17, 16.45], [-6.73, -4.76, 18.7], [-6.73, -1.59, 18.7], [-8.97, -6.34, 18.7], [-8.97, -1.59, 20.94], [-8.97, -4.76, 20.94], [-6.73, -3.17, 20.94], [-6.73, -4.71, 23.19], [-6.74, -1.6, 23.17], [-8.96, -6.32, 23.14], [-9.16, -1.57, 25.37], [-8.86, -4.7, 25.38], [-6.77, -3.04, 25.52], [-6.8, -4.87, 27.87], [-6.68, -0.58, 29.04], [-9.02, -6.29, 27.59], [-8.97, 4.63, 7.55], [-8.97, 1.71, 7.55], [-6.73, 3.17, 7.46], [-6.73, 1.61, 9.7], [-6.73, 4.73, 9.7], [-8.97, 0.0, 9.67], [-8.97, 4.76, 11.97], [-8.97, 1.59, 11.97], [-6.73, 3.17, 11.97], [-6.73, 1.59, 14.21], [-11.21, -7.93, 14.21], [-8.97, 0.0, 14.21], [-8.97, 4.76, 16.45], [-8.97, 1.59, 16.45], [-6.73, 3.17, 16.45], [-6.73, 1.59, 18.7], [-6.73, 4.76, 18.7], [-8.97, 0.0, 18.7], [-8.97, 4.76, 20.94], [-8.97, 1.59, 20.94], [-6.73, 3.17, 20.94], [-6.71, 1.64, 23.17], [-11.2, -7.93, 23.18], [-8.97, 0.0, 23.16], [-9.07, 4.72, 25.52], [-8.88, 1.71, 25.41], [-6.68, 3.25, 25.4], [-6.66, -0.17, 26.01], [-11.13, -6.34, 29.1], [-8.77, 0.05, 27.52], [-4.48, -1.71, 7.55], [-4.48, -4.63, 7.55], [-2.24, -3.17, 7.46], [-2.24, -4.73, 9.7], [-2.24, -1.61, 9.7], [-4.48, -6.34, 9.67], [-4.48, -1.59, 11.97], [-4.48, -4.76, 11.97], [-2.24, -3.17, 11.97], [-2.24, -4.76, 14.21], [-2.24, -1.59, 14.21], [-4.48, -6.34, 14.21], [-4.48, -1.59, 16.45], [-4.48, -4.76, 16.45], [-2.24, -3.17, 16.45], [-2.24, -4.76, 18.7], [-2.24, -1.59, 18.7], [-4.48, -6.34, 18.7], [-4.48, -1.59, 20.94], [-4.48, -4.76, 20.94], [-2.24, -3.17, 20.94], [-2.26, -4.79, 23.22], [-2.22, -1.64, 23.19], [-4.49, -6.33, 23.18], [-4.32, -1.69, 25.43], [-4.67, -4.76, 25.49], [-2.24, -3.3, 25.52], [-4.33, -3.99, 29.41], [-2.2, -1.8, 27.96], [-4.63, -6.36, 27.72], [-8.97, -8.06, 7.55], [-4.48, 1.71, 7.55], [-6.73, -9.51, 7.46], [-6.73, -11.07, 9.7], [-6.73, -7.95, 9.7], [-4.48, 0.0, 9.67], [-8.97, -7.93, 11.97], [-4.48, 1.59, 11.97], [-6.73, -9.51, 11.97], [-2.24, 1.59, 14.21], [-6.73, -7.93, 14.21], [-4.48, 0.0, 14.21], [-8.97, -7.93, 16.45], [-4.48, 1.59, 16.45], [-6.73, -9.51, 16.45], [-2.24, 1.59, 18.7], [-6.73, -7.93, 18.7], [-4.48, 0.0, 18.7], [-8.97, -7.93, 20.94], [-4.48, 1.59, 20.94], [-6.73, -9.51, 20.94], [-2.25, 1.59, 23.16], [-6.71, -7.9, 23.17], [-4.48, -0.02, 23.19], [-8.9, -7.89, 25.39], [-4.41, 1.68, 25.37], [-6.69, -9.44, 25.47], [-2.26, 1.55, 27.67], [-7.01, -8.04, 27.92], [-4.47, -0.02, 27.48], [-4.48, -8.06, 7.55], [-4.48, -10.97, 7.55], [-11.21, -3.17, 7.46], [-11.21, -4.73, 9.7], [-11.21, -1.61, 9.7], [-13.45, -6.34, 9.67], [-4.48, -7.93, 11.97], [-4.48, -11.1, 11.97], [-11.21, -3.17, 11.97], [-11.21, -4.76, 14.21], [-11.21, -1.59, 14.21], [0.0, 0.0, 14.21], [-4.48, -7.93, 16.45], [-4.48, -11.1, 16.45], [-11.21, -3.17, 16.45], [-11.21, -4.76, 18.7], [-11.21, -1.59, 18.7], [-4.48, -12.68, 18.7], [-4.48, -7.93, 20.94], [-4.48, -11.1, 20.94], [-11.21, -3.17, 20.94], [-11.21, -4.74, 23.21], [-11.26, -1.63, 23.2], [-0.01, -0.02, 23.19], [-4.45, -7.86, 25.45], [-4.61, -11.08, 25.39], [-11.25, -3.27, 25.54], [-11.25, -6.26, 26.18], [-2.25, -5.64, 27.05], [-0.02, 0.01, 27.69], [-4.04, -4.37, 53.02], [-11.25, -1.52, 52.58], [-5.45, -7.05, 51.76], [-9.77, -3.88, 51.32], [-6.84, -4.28, 50.64], [-4.19, -9.51, 49.68], [-3.43, -5.48, 49.31], [-9.75, -4.21, 48.14], [-6.74, -4.72, 47.42], [-11.23, -1.55, 47.35], [-5.27, -7.38, 46.57], [-12.42, -4.42, 45.5], [-4.15, -4.23, 45.17], [-11.29, -1.27, 44.1], [-5.34, -7.1, 43.33], [-9.82, -3.93, 43.25], [-6.81, -4.44, 42.48], [-4.15, -9.51, 41.41], [-3.45, -5.48, 41.07], [-9.76, -4.21, 40.0], [-6.74, -4.72, 39.23], [-11.23, -1.55, 39.16], [-5.27, -7.38, 38.38], [-12.42, -4.42, 37.31], [-4.15, -4.23, 36.98], [-11.29, -1.27, 35.91], [-5.34, -7.1, 35.14], [-9.82, -3.93, 35.06], [-6.86, -4.56, 34.17], [-4.21, -9.66, 33.15], [-3.2, -5.5, 33.07], [-9.78, -4.32, 31.78], [-6.88, -4.18, 30.57], [-11.25, -1.6, 31.18], [-5.3, -6.94, 30.67], [-3.88, -9.47, 28.56], [-8.52, -6.48, 53.02], [-6.76, -9.98, 52.58], [-5.45, 3.52, 51.76], [-0.8, 0.35, 51.32], [-11.32, -6.4, 50.64], [-4.19, 1.06, 49.68], [-7.91, -7.6, 49.31], [-0.78, 0.02, 48.14], [-11.22, -6.83, 47.42], [-6.74, -10.01, 47.35], [-5.27, 3.19, 46.57], [-3.45, -0.19, 45.5], [-8.64, -6.34, 45.17], [-6.81, -9.72, 44.1], [-5.34, 3.47, 43.33], [-0.86, 0.3, 43.25], [-11.29, -6.55, 42.48], [-4.15, 1.06, 41.41], [-7.93, -7.59, 41.07], [-0.79, 0.02, 40.0], [-11.22, -6.83, 39.23], [-6.74, -10.01, 39.16], [-5.27, 3.19, 38.38], [-3.45, -0.19, 37.31], [-8.64, -6.34, 36.98], [-6.81, -9.72, 35.91], [-5.34, 3.47, 35.14], [-0.86, 0.3, 35.06], [-11.32, -6.52, 34.43], [-4.14, 0.95, 33.6], [-8.48, -8.15, 32.29], [-0.55, -0.14, 30.85], [-11.19, -7.05, 31.49], [-6.63, -9.73, 30.17], [-6.13, 2.93, 28.54], [-3.78, 0.39, 30.25], [-8.52, 4.09, 53.02], [-6.76, 0.59, 52.58], [-9.94, 1.4, 51.76], [-5.28, -1.77, 51.32], [-2.35, -2.17, 50.64], [-8.68, -1.05, 49.68], [-7.91, 2.97, 49.31], [-5.27, -2.1, 48.14], [-2.25, -2.61, 47.42], [-6.74, 0.56, 47.35], [-9.76, 1.08, 46.57], [-7.93, -2.31, 45.5], [-8.64, 4.23, 45.17], [-6.81, 0.85, 44.1], [-9.82, 1.36, 43.33], [-5.34, -1.81, 43.25], [-2.32, -2.32, 42.48], [-8.64, -1.06, 41.41], [-7.93, 2.98, 41.07], [-5.27, -2.09, 40.0], [-2.25, -2.61, 39.23], [-6.74, 0.56, 39.16], [-9.76, 1.08, 38.38], [-7.93, -2.31, 37.31], [-8.64, 4.23, 36.98], [-6.81, 0.85, 35.91], [-9.82, 1.36, 35.14], [-5.34, -1.81, 35.06], [-2.23, -2.25, 34.12], [-8.68, -1.13, 33.19], [-7.77, 3.03, 32.91], [-5.36, -2.06, 31.97], [-2.45, -2.66, 30.81], [-6.6, 0.75, 31.32], [-9.7, 1.03, 30.22], [-9.28, -2.84, 28.51]], "relaxed_positions_A": [[-8.97, -1.71, 7.55], [-8.97, -4.63, 7.55], [-6.73, -3.17, 7.46], [-6.73, -4.73, 9.7], [-6.73, -1.61, 9.7], [-8.97, -6.34, 9.67], [-8.97, -1.59, 11.97], [-8.97, -4.76, 11.97], [-6.73, -3.17, 11.97], [-6.73, -4.76, 14.21], [-6.73, -1.59, 14.21], [-8.97, -6.34, 14.21], [-8.97, -1.59, 16.45], [-8.97, -4.76, 16.45], [-6.73, -3.17, 16.45], [-6.73, -4.76, 18.7], [-6.73, -1.59, 18.7], [-8.97, -6.34, 18.7], [-8.97, -1.59, 20.94], [-8.97, -4.76, 20.94], [-6.73, -3.17, 20.94], [-6.72, -4.71, 23.18], [-6.74, -1.59, 23.17], [-8.96, -6.32, 23.15], [-9.16, -1.55, 25.37], [-8.86, -4.69, 25.35], [-6.75, -3.03, 25.51], [-6.8, -4.8, 27.78], [-6.71, -0.91, 29.25], [-9.02, -6.26, 27.58], [-8.97, 4.63, 7.55], [-8.97, 1.71, 7.55], [-6.73, 3.17, 7.46], [-6.73, 1.61, 9.7], [-6.73, 4.73, 9.7], [-8.97, 0.0, 9.67], [-8.97, 4.76, 11.97], [-8.97, 1.59, 11.97], [-6.73, 3.17, 11.97], [-6.73, 1.59, 14.21], [-11.21, -7.93, 14.21], [-8.97, 0.0, 14.21], [-8.97, 4.76, 16.45], [-8.97, 1.59, 16.45], [-6.73, 3.17, 16.45], [-6.73, 1.59, 18.7], [-6.73, 4.76, 18.7], [-8.97, 0.0, 18.7], [-8.97, 4.76, 20.94], [-8.97, 1.59, 20.94], [-6.73, 3.17, 20.94], [-6.7, 1.62, 23.19], [-11.2, -7.95, 23.19], [-8.98, 0.0, 23.16], [-9.01, 4.7, 25.55], [-8.85, 1.68, 25.43], [-6.67, 3.21, 25.42], [-6.65, -0.25, 26.13], [-11.07, -6.48, 29.14], [-8.74, 0.07, 27.6], [-4.48, -1.71, 7.55], [-4.48, -4.63, 7.55], [-2.24, -3.17, 7.46], [-2.24, -4.73, 9.7], [-2.24, -1.61, 9.7], [-4.48, -6.34, 9.67], [-4.48, -1.59, 11.97], [-4.48, -4.76, 11.97], [-2.24, -3.17, 11.97], [-2.24, -4.76, 14.21], [-2.24, -1.59, 14.21], [-4.48, -6.34, 14.21], [-4.48, -1.59, 16.45], [-4.48, -4.76, 16.45], [-2.24, -3.17, 16.45], [-2.24, -4.76, 18.7], [-2.24, -1.59, 18.7], [-4.48, -6.34, 18.7], [-4.48, -1.59, 20.94], [-4.48, -4.76, 20.94], [-2.24, -3.17, 20.94], [-2.25, -4.79, 23.22], [-2.21, -1.63, 23.2], [-4.49, -6.33, 23.19], [-4.29, -1.68, 25.44], [-4.64, -4.75, 25.47], [-2.22, -3.31, 25.56], [-4.33, -3.8, 29.36], [-2.14, -1.78, 27.99], [-4.63, -6.31, 27.72], [-8.97, -8.06, 7.55], [-4.48, 1.71, 7.55], [-6.73, -9.51, 7.46], [-6.73, -11.07, 9.7], [-6.73, -7.95, 9.7], [-4.48, 0.0, 9.67], [-8.97, -7.93, 11.97], [-4.48, 1.59, 11.97], [-6.73, -9.51, 11.97], [-2.24, 1.59, 14.21], [-6.73, -7.93, 14.21], [-4.48, 0.0, 14.21], [-8.97, -7.93, 16.45], [-4.48, 1.59, 16.45], [-6.73, -9.51, 16.45], [-2.24, 1.59, 18.7], [-6.73, -7.93, 18.7], [-4.48, 0.0, 18.7], [-8.97, -7.93, 20.94], [-4.48, 1.59, 20.94], [-6.73, -9.51, 20.94], [-2.25, 1.59, 23.17], [-6.72, -7.9, 23.19], [-4.47, -0.02, 23.19], [-8.95, -7.91, 25.42], [-4.42, 1.64, 25.41], [-6.72, -9.44, 25.51], [-2.27, 1.56, 27.73], [-7.05, -8.03, 27.95], [-4.46, -0.08, 27.56], [-4.48, -8.06, 7.55], [-4.48, -10.97, 7.55], [-11.21, -3.17, 7.46], [-11.21, -4.73, 9.7], [-11.21, -1.61, 9.7], [-13.45, -6.34, 9.67], [-4.48, -7.93, 11.97], [-4.48, -11.1, 11.97], [-11.21, -3.17, 11.97], [-11.21, -4.76, 14.21], [-11.21, -1.59, 14.21], [0.0, 0.0, 14.21], [-4.48, -7.93, 16.45], [-4.48, -11.1, 16.45], [-11.21, -3.17, 16.45], [-11.21, -4.76, 18.7], [-11.21, -1.59, 18.7], [-4.48, -12.68, 18.7], [-4.48, -7.93, 20.94], [-4.48, -11.1, 20.94], [-11.21, -3.17, 20.94], [-11.22, -4.75, 23.21], [-11.26, -1.63, 23.2], [-0.01, -0.02, 23.22], [-4.46, -7.86, 25.48], [-4.64, -11.07, 25.42], [-11.26, -3.26, 25.57], [-11.24, -6.12, 26.23], [-2.23, -5.58, 27.14], [0.0, 0.01, 27.73], [-4.03, -4.35, 53.17], [-11.24, -1.51, 52.73], [-5.45, -7.04, 51.91], [-9.76, -3.87, 51.47], [-6.83, -4.27, 50.78], [-4.19, -9.49, 49.82], [-3.42, -5.47, 49.45], [-9.75, -4.2, 48.29], [-6.74, -4.71, 47.57], [-11.22, -1.53, 47.49], [-5.27, -7.37, 46.72], [-12.41, -4.41, 45.65], [-4.15, -4.21, 45.32], [-11.29, -1.25, 44.24], [-5.34, -7.08, 43.48], [-9.82, -3.91, 43.4], [-6.8, -4.42, 42.62], [-4.15, -9.5, 41.55], [-3.44, -5.46, 41.22], [-9.75, -4.19, 40.15], [-6.74, -4.71, 39.38], [-11.22, -1.53, 39.3], [-5.27, -7.37, 38.53], [-12.41, -4.41, 37.46], [-4.15, -4.21, 37.13], [-11.29, -1.25, 36.05], [-5.34, -7.08, 35.28], [-9.82, -3.91, 35.21], [-6.88, -4.56, 34.37], [-4.24, -9.62, 33.21], [-3.17, -5.55, 33.19], [-9.73, -4.28, 31.82], [-6.92, -3.79, 30.31], [-11.31, -1.6, 31.26], [-5.38, -6.76, 30.65], [-3.91, -9.42, 28.67], [-8.52, -6.47, 53.17], [-6.76, -9.96, 52.73], [-5.45, 3.53, 51.91], [-0.79, 0.36, 51.47], [-11.32, -6.38, 50.78], [-4.19, 1.08, 49.82], [-7.91, -7.58, 49.45], [-0.78, 0.03, 48.29], [-11.22, -6.82, 47.57], [-6.74, -9.99, 47.49], [-5.27, 3.21, 46.72], [-3.44, -0.18, 45.65], [-8.63, -6.32, 45.32], [-6.81, -9.71, 44.24], [-5.34, 3.49, 43.48], [-0.85, 0.32, 43.4], [-11.29, -6.54, 42.62], [-4.15, 1.07, 41.55], [-7.93, -7.58, 41.22], [-0.78, 0.04, 40.15], [-11.22, -6.82, 39.38], [-6.74, -9.99, 39.3], [-5.27, 3.21, 38.53], [-3.44, -0.18, 37.46], [-8.63, -6.32, 37.13], [-6.81, -9.71, 36.05], [-5.34, 3.49, 35.28], [-0.85, 0.32, 35.21], [-11.3, -6.51, 34.52], [-4.17, 0.91, 33.76], [-8.54, -8.3, 32.34], [-0.51, -0.11, 30.86], [-11.16, -7.01, 31.59], [-6.64, -9.68, 30.19], [-6.28, 2.64, 28.56], [-3.79, 0.4, 30.32], [-8.52, 4.11, 53.17], [-6.76, 0.61, 52.73], [-9.93, 1.42, 51.91], [-5.28, -1.75, 51.47], [-2.35, -2.15, 50.78], [-8.67, -1.04, 49.82], [-7.91, 2.99, 49.45], [-5.26, -2.08, 48.29], [-2.25, -2.59, 47.57], [-6.74, 0.58, 47.49], [-9.75, 1.09, 46.72], [-7.93, -2.29, 45.65], [-8.63, 4.25, 45.32], [-6.81, 0.86, 44.24], [-9.82, 1.37, 43.48], [-5.34, -1.8, 43.4], [-2.32, -2.31, 42.62], [-8.63, -1.04, 41.55], [-7.93, 2.99, 41.22], [-5.27, -2.08, 40.15], [-2.25, -2.59, 39.38], [-6.74, 0.58, 39.3], [-9.75, 1.09, 38.53], [-7.93, -2.29, 37.46], [-8.63, 4.25, 37.13], [-6.81, 0.86, 36.05], [-9.82, 1.37, 35.28], [-5.34, -1.8, 35.21], [-2.2, -2.25, 34.22], [-8.67, -1.1, 33.32], [-7.78, 3.03, 32.97], [-5.33, -2.1, 32.13], [-2.42, -2.65, 30.93], [-6.59, 0.72, 31.43], [-9.72, 0.99, 30.3], [-9.38, -2.89, 28.43]], "largest_force_eV_per_A": 0.059}, "notes_on_the_results": {"warnings": ["The joined cell has rearranged, moving an atom of Mg in Mg₂Ge by 2.8 Å and an atom of Sr in Sr₂Si by 2.1 Å, and another search could end elsewhere.", "The crystals have begun to react or mix, and the values include that. These atoms have lost at least half of their shortest bonds to their own crystal, and are bonded to the other: 1 Mg of Mg₂Ge (from Ge to Si) and 1 Sr of Sr₂Si (from Si to Ge)."]}, "run_times": ["structure search with the learned potential PET-MAD and D3 (258 atoms): 971 s on 16 vCPUs (AMD EPYC).", "r²SCAN+rVV10 potentials and edges of a bulk crystal in our DFT code, 2 runs (3 to 12 atoms): 4 to 6 s each on 16 vCPUs (AMD EPYC).", "HSE06 band edges of a bulk crystal in our DFT code, 2 runs (3 to 12 atoms): 9 to 10 s each on 16 vCPUs (AMD EPYC).", "r²SCAN+rVV10 relaxation of a slab in our DFT code, 3 runs (108 to 258 atoms): 91 to 2,502 s each on 16 vCPUs (AMD EPYC, Intel Xeon).", "r²SCAN+rVV10 single point of a slab in our DFT code, 3 runs (108 to 258 atoms): 43 to 552 s each on 16 vCPUs (AMD EPYC, Intel Xeon)."]}